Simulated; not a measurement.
{"material": "Fm-3m AcH₂(110) on F-43m AlSb(110)", "family": "metals on semiconductors and insulators", "design": {"substrate": "AlSb", "film": "AcH2", "fit": 1}, "method": "One abrupt interface between two stoichiometric slabs in vacuum, at 0 K, with the film strained to the substrate. Indices are on the axes of each space group's standard setting. Each crystal was relaxed beforehand in r²SCAN+rVV10 in VASP. The learned potential PET-MAD ranked its faces and endings, and with D3 chose the arrangement, and but for magnetic metals and some other magnets set the film's thinning and inner displacements and each slab's far face, which DFT holds as they are. r²SCAN+rVV10 in our DFT code (PAW, 480 eV, dipole correction) relaxed up to 6 Å on each side of the interface, and the same atoms of each slab alone, for up to three pairs of endings. The values are those of the pair with the highest work of separation less the cost of its two cuts, which is the potential's less what the bare slabs gain in DFT. Band edges are those of the unstrained bulk crystals in HSE06, plus any spin–orbit shift from r²SCAN in VASP, lined up by the atoms' potentials in each slab's middle, and followed to the interface along any field there.", "check_against_measurements": {"summary": "The barriers were compared with published measurements on 249 pairs, whatever face was measured and with a pair's two barriers related by its measured gap, and were 0.45 eV off for electrons and 0.53 for holes (root mean square), with the largest misses on wide gaps. Their differences between two substrates under one metal beat predicting none, though for electrons only narrowly without the gaps of over 5 eV, but those between two metals on one substrate didn't: they were 0.44 eV off against 0.38, though 70% of those measured at 0.2 eV or more had the right sign. The works were compared with those of 62 pairs, mostly from liquid drops on ceramics or glass and then raised by 28% (the median by which the solid metals' calculated surface energies exceed their liquids' measured surface tensions), and were 0.76 J/m² too high on average, most of all on nitrides, SiC and diamond, and their differences were worse than predicting none (1.04 against 0.54 J/m²). The dipole is unchecked. Where two metals' barriers were calculated to differ by 0.65 eV or more, the measured difference was typically a third of that, so a ranking of metals is the calculation's, and may not hold in real contacts. The 25 electron barriers that were calculated at 0.6 eV or less, with 1.5 eV or more for holes, were 0.5 eV too low on average. About a fifth of the library was added after this comparison: most of its magnets, ordered alloys and semimetals, every crystal of over 24 atoms, and those with Pr, Nd or a noble gas. Eleven electron barriers with those metals, seven of them Cr's, were then 0.77 eV off, or 0.43 without Cr on BN, which was 2.2 eV too low. Three more were stopped unfinished.", "properties": {"electron barrier": {"bar": "missed, with an error in a change of substrate of 0.63 eV, against a bar of 0.40 and 1.31 for predicting no change", "least_change_taken_as_resolved": "0.65 eV"}, "hole barrier": {"bar": "missed, with an error in a change of substrate of 0.80 eV, against a bar of 0.40 and 1.71 for predicting no change", "least_change_taken_as_resolved": "0.8 eV"}}, "failed": {"a barrier's change between two metals on one substrate": "an error of 0.44 eV, against a bar of 0.40 and 0.38 for predicting no change", "work of separation": "an error in a change of 1.04 J/m², against a bar of 0.45 and 0.54 for predicting no change"}}, "known_limit": "Against measurements of liquid metals on crystals with a gap, this method's works of separation did worse than predicting no change. They are those of ideal, clean faces, and can be many times the measured ones, above all on diamond, SiC and nitrides. Our DFT code often warns that a k-mesh, which is shifted off Γ, lacks the crystal's symmetry. For 107 bulk crystals with that warning, the HSE06 gaps were within 0.1 eV of VASP's. Its effect on the slabs is untested.", "warnings": ["Nothing tests how far the two crystals would react in time, or whether this interface could be grown. Other faces, endings or oxygen contents can give very different values."], "caution": "Some of these results are doubtful; see the notes after them.", "substrate": {"formula": "AlSb", "space_group": "F-43m", "lattice_lengths_A": [6.165, 6.165, 6.165], "face": "(110)", "cells_in_the_ending": 1, "outer_planes_before_relaxing": "AlSb, AlSb at 2.2 Å", "on_the_relaxed_bare_face": "each element's outermost atom lies at a depth of 0.0 Å for Sb and 0.8 Å for Al", "hse06_gap_eV": 1.55, "r2scan_rvv10_gap_without_spin_orbit_coupling_eV": 1.45, "spin_orbit_coupling_included": true, "bare_ionisation_energy_eV": 5.07, "bare_electron_affinity_eV": 3.52}, "film": {"formula": "AcH2", "space_group": "Fm-3m", "lattice_lengths_A": [5.901, 5.901, 5.901], "face": "(110)", "cells_in_the_ending": 1, "outer_planes_before_relaxing": "AcH₂, AcH₂ at 2.1 Å", "on_the_relaxed_bare_face": "each element's outermost atom lies at a depth of 0.0 Å for H and 0.1 Å for Ac", "note": "The lattice lengths are the unstrained crystal's, and the bare levels the strained film's.", "bare_work_function_eV": 1.81}, "fit": "1 cell of AcH₂(110) on 1 of AlSb(110), with [1-10] along [1-10], in 26.9 Å² and 40 atoms; the film is strained by +4.5% and +4.5% in the plane and −2.0% along its normal", "values": {"electron_barrier_eV": 0.52, "hole_barrier_eV": 1.04, "work_of_separation_J_per_m2": 1.64, "shortest_distance_across_A": 2.99, "interface_dipole_eV": -2.22}, "standard_errors": {}, "definitions": {"electron_barrier_eV": "The substrate's conduction edge less the Fermi level.", "hole_barrier_eV": "The Fermi level less the substrate's valence edge.", "work_of_separation_J_per_m2": "The energy to part the interface into two relaxed slabs, with the film still strained.", "shortest_distance_across_A": "The shortest distance between an atom of the substrate and one of the film.", "interface_dipole_eV": "How far joining raises the film's levels against the substrate's, from where a common vacuum level puts them."}, "search": ["the learned potential PET-MAD, with D3's dispersion, relaxed 32 placings, and has a work of separation of 1.60 J/m² for this one", "AlSb ends, before relaxing and in one cell of its face, in AlSb, AlSb at 2.2 Å", "AcH₂ ends, before relaxing and in one cell of its face, in AcH₂, AcH₂ at 2.1 Å"], "other_endings": [], "bonding": "shortest distance across 2.99 Å (H–Al, the film's atom first); contacts within 1.17 times their covalent radii and 0.7 Å of both atoms' shortest: Ac–Al 7.4 per nm² at 3.17–3.54 Å, Ac–Sb 14.9 per nm² at 3.34–3.86 Å", "structure": {"cell_A": [[4.359, 0.0, 0.0], [0.0, 6.165, 0.0], [0.0, 0.0, 48.0]], "symbols": "Al Sb Al Sb Al Sb Al Sb Al Sb Al Sb Al Sb Al Sb Al Sb Al Sb Al Sb Ac H H Ac H H Ac H H Ac H H Ac H H Ac H H", "substrate_atoms": 22, "positions_from_the_learned_potential_A": [[4.35, 0.49, 8.17], [2.18, 1.73, 7.36], [2.18, 3.06, 9.69], [0.0, 4.61, 9.83], [4.36, 0.02, 11.99], [2.18, 1.57, 11.94], [2.18, 3.08, 14.15], [0.0, 4.62, 14.15], [0.0, 0.0, 16.33], [2.18, 1.54, 16.33], [2.18, 3.08, 18.51], [0.0, 4.62, 18.51], [0.0, 0.0, 20.69], [2.18, 1.54, 20.69], [2.18, 3.08, 22.87], [0.0, 4.62, 22.87], [0.0, 6.15, 25.05], [2.18, 1.51, 25.0], [2.18, 3.14, 27.07], [0.0, 4.64, 27.29], [0.0, 0.0, 29.55], [2.18, 1.45, 29.11], [2.18, 6.15, 40.56], [4.36, 4.78, 40.64], [4.35, 1.37, 40.63], [4.36, 3.07, 38.72], [2.17, 1.58, 38.71], [2.17, 4.55, 38.7], [2.18, 6.15, 36.64], [4.35, 4.66, 36.67], [4.35, 1.48, 36.67], [4.35, 3.06, 34.65], [2.17, 1.55, 34.7], [2.17, 4.61, 34.65], [2.17, 0.09, 32.48], [4.36, 4.81, 32.77], [4.36, 1.43, 32.67], [0.0, 3.27, 30.85], [2.19, 2.83, 32.56], [2.18, 4.54, 30.71]], "relaxed_positions_A": [[4.35, 0.49, 8.17], [2.18, 1.73, 7.36], [2.18, 3.06, 9.69], [0.0, 4.61, 9.83], [4.36, 0.02, 11.99], [2.18, 1.57, 11.94], [2.18, 3.08, 14.15], [0.0, 4.62, 14.15], [0.0, 0.0, 16.33], [2.18, 1.54, 16.33], [2.18, 3.08, 18.51], [0.0, 4.62, 18.51], [0.0, 0.0, 20.69], [2.18, 1.54, 20.69], [2.18, 3.08, 22.87], [0.0, 4.62, 22.87], [0.0, 6.16, 25.06], [2.18, 1.53, 25.0], [2.18, 3.12, 27.11], [0.0, 4.64, 27.28], [0.0, -0.01, 29.56], [2.18, 1.46, 29.13], [2.17, 6.16, 40.65], [4.35, 4.79, 40.72], [4.35, 1.38, 40.71], [4.35, 3.08, 38.8], [2.17, 1.59, 38.79], [2.17, 4.57, 38.78], [2.17, 6.16, 36.72], [4.35, 4.67, 36.76], [4.35, 1.49, 36.75], [4.35, 3.08, 34.76], [2.17, 1.55, 34.74], [2.17, 4.65, 34.67], [2.18, 0.11, 32.54], [4.36, 4.78, 32.85], [4.36, 1.45, 32.76], [0.0, 3.27, 30.89], [2.19, 2.76, 32.52], [2.18, 4.52, 30.8]], "largest_force_eV_per_A": 0.051}, "notes_on_the_results": {"warnings": ["The joined cell has rearranged, moving an atom of H in AcH₂ by 2.2 Å, and another search could end elsewhere."]}, "run_times": ["structure search with the learned potential PET-MAD and D3 (40 atoms): 117 s on 16 vCPUs (AMD EPYC).", "r²SCAN+rVV10 potentials and edges of a bulk crystal in our DFT code (2 atoms): 8 s on 16 vCPUs (AMD EPYC).", "HSE06 band edges of a bulk crystal in our DFT code (2 atoms): 15 s on 16 vCPUs (AMD EPYC).", "r²SCAN+rVV10 relaxation of a slab in our DFT code, 2 runs (18 to 40 atoms): 35 to 212 s each on 16 vCPUs (AMD EPYC).", "r²SCAN+rVV10 single point of a slab in our DFT code, 2 runs (18 to 40 atoms): 19 to 115 s each on 16 vCPUs (AMD EPYC).", "r²SCAN+rVV10 relaxation of a slab in our DFT code (22 atoms): 29 s on 16 vCPUs (Intel Xeon).", "r²SCAN+rVV10 single point of a slab in our DFT code (22 atoms): 33 s on 16 vCPUs (Intel Xeon)."]}